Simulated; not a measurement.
{"formula": "BaPtP2O7", "space_group": "Pnma", "property": "effective masses", "method": {"name": "r²SCAN without spin–orbit coupling or phonons, as the bare bands' conductivity masses, averaged over each edge's carriers at 300 K", "program": "The DFT code and BoltzTraP2 26.3.1"}, "notes": ["A carrier's mass is the harmonic mean over directions.", "The distance to the next band is the least at one k-point, among the states within 0.1 eV of the edge.", "Values are capped at 50 mₑ. A heavier mass is only rough, and the interpolation's noise can make it far too light.", "Coordinates of k are in the reciprocal axes of the conventional cell.", "The remaining notes are on the crystal's structure and ground state.", "In our tests on compounds of Rh, Ir, Pd, Pt or Au with oxygen or a halogen, the gap in r²SCAN was typically 30 to 50% narrower than HSE06's, which may itself be too wide."], "caution": "Some of these results are doubtful; see the notes after them.", "structure": {"cell": {"a": 13.888, "b": 6.203, "c": 7.532}, "sites": [["Ba", "4c", 0.2386, 0.25, 0.2508], ["Pt", "4a", 0, 0, 0], ["P", "4c", 0.1205, 0.25, 0.7259], ["P", "4c", 0.4149, 0.25, 0.8164], ["O", "4c", 0.0239, 0.25, 0.6077], ["O", "4c", 0.2051, 0.25, 0.6046], ["O", "4c", 0.3451, 0.25, 0.9652], ["O", "8d", 0.0931, 0.5424, 0.2043], ["O", "8d", 0.1177, 0.0445, 0.8423]], "relaxed_in": "r²SCAN", "starting_structure": "a guess, made by putting other elements into another crystal's structure, and relaxing or resizing it with learned potentials"}, "values": {"electron_mass_mₑ": 6.8, "electron_masses_by_direction_mₑ": {"along b": 3.2, "along c": 11, "along a": 26}, "electron_density_of_states_mass_mₑ": 9.2, "effective_density_of_conduction_states_at_300_K_per_cm3": 7e+20, "conduction_bottom_at": "zone-boundary point k = (0.5, 0, 0.5)", "distance_to_the_next_conduction_band_eV": 0.0, "hole_mass_mₑ": 0.56, "hole_masses_by_direction_mₑ": {"along b": 0.19, "along a": "over 50", "along c": "over 50"}, "hole_density_of_states_mass_mₑ": 5.5, "effective_density_of_valence_states_at_300_K_per_cm3": 3.2e+20, "valence_top_at": "Γ", "distance_to_the_next_valence_band_eV": 0.0}, "ground_state": {"method": "r²SCAN", "program": "dft", "energy_above_hull_meV_per_atom": 0, "magnetic_order": "none"}, "notes_on_the_results": {"notes": ["Two bands meet at the conduction bottom, to within 5 meV.", "The valence band comes within 0.02 eV of its top at the zone-boundary point k = (0.5, 0, 0.5) too.", "Holes, whose edge lies at Γ: 0.19 mₑ along b, 630 along a and 1400 along c, with a harmonic mean of 0.56. Their band comes within 0.02 eV of that edge at the zone-boundary point k = (0.5, 0, 0.5), where the gap counts as direct. Their density-of-states mass, with all bands and valleys, is 5.46 mₑ. At the edge's own wavevector, the next band lies 0.01 eV lower. Among the states within 0.1 eV of the edge, that vertical distance falls to zero.", "The gap of these bands, 1.28 eV, is well under HSE06's with spin–orbit coupling, 2.57, so a light band's mass is probably too light."], "on_the_method": {"known_error": "We have no test on bands as narrow as its electrons', whose masses depend strongly on the functional, and whose real carriers often hop as small polarons."}}, "run_times": {"this_property": ["r²SCAN single point with band energies, 6 runs (44 atoms, 18 k-points): from 20 s (bands at 24 k-points) to 1.9 min (bands at 320 k-points) on 16 vCPUs (AMD EPYC), summing to 7.2 min.", "r²SCAN single point with band energies (44 atoms, 18 k-points, bands at 2 k-points): 36 s on 4 vCPUs (AMD EPYC).", "BoltzTraP2, band interpolation and Boltzmann transport (44 atoms, 6 bands, 615 irreducible k-points): 11 s on 4 vCPUs (AMD EPYC).", "Together these used 2.0 vCPU-hours."]}}